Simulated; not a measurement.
{"material": "amorphous Al₅₃Si₃₁La₁₆ oxide", "family": "silicate, aluminate and oxynitride glasses", "design": {"Al": 53, "Mg": 0, "Sr": 0, "La": 16, "Y": 0, "Sc": 0, "Ta": 0, "Ti": 0, "nitrogen": 0}, "nominal_atomic_percent": {"Al": 19.96, "Si": 11.68, "La": 6.03, "O": 62.34}, "method": "One small cell of this glass, which a learned potential quenched from the melt. r²SCAN in the DFT code relaxed the atoms without spin, in a cell whose volume the potential had set, and HSE06 was run on the result. A gap lies between a cell's highest filled and lowest empty levels at Γ, so tail and defect states count. The formation energy is from the elements' crystals and O₂ and N₂ molecules, with no correction. The quench is many orders of magnitude faster than any real melt's, and the glass has no hydrogen or pores, so a deposited film may be denser or lighter. This composition may crystallise or unmix when it is really melted.", "check_against_measurements": "None of these values has been checked against measurements.", "atoms_in_the_cell": {"Al": 15, "La": 5, "O": 48, "Si": 9}, "shows_crystalline_order": false, "formation_energy_ev_per_atom": -3.192, "r2scan_gap_ev": 4.63, "hse06_gap_ev": 5.935, "relaxation": {"converged": true, "steps": 7, "energy_change_ev": -0.071, "largest_force_left_ev_per_angstrom": 0.025}, "structure_from_the_learned_potential": {"cubic_cell_side_angstrom": 10.13, "positions_angstrom": {"Al": [[2.881, 2.373, 5.882], [7.743, 7.382, 2.392], [5.214, 8.339, 0.773], [5.354, 5.415, 1.518], [0.207, 1.828, 8.292], [0.424, 5.877, 7.788], [9.355, 8.371, 4.703], [0.711, 8.88, 7.365], [8.259, 7.509, 7.699], [2.082, 0.603, 0.254], [9.515, 9.397, 9.92], [3.716, 5.439, 5.728], [6.453, 1.037, 4.192], [5.086, 7.093, 7.896], [9.787, 2.0, 1.198]], "La": [[6.904, 0.572, 7.895], [5.573, 8.308, 5.171], [7.529, 4.172, 6.882], [2.197, 7.104, 0.362], [2.601, 3.784, 2.403]], "O": [[9.158, 3.541, 1.439], [7.395, 0.859, 2.749], [3.991, 6.949, 6.485], [2.314, 9.915, 3.597], [6.67, 7.358, 7.038], [1.583, 4.942, 8.713], [3.129, 0.17, 9.077], [4.9, 9.15, 7.48], [8.633, 0.825, 0.437], [0.995, 9.328, 0.546], [0.881, 7.464, 8.404], [6.141, 2.816, 8.268], [3.18, 1.211, 1.581], [0.953, 5.366, 1.359], [5.422, 5.269, 8.011], [7.744, 7.92, 4.063], [0.388, 7.177, 4.169], [5.356, 4.15, 2.725], [0.527, 5.369, 6.13], [4.923, 0.235, 3.603], [3.195, 4.055, 6.696], [5.374, 5.045, 5.177], [6.516, 2.726, 4.737], [3.817, 8.793, 1.755], [4.575, 7.453, 9.551], [0.199, 4.581, 3.622], [9.948, 9.965, 4.43], [0.872, 1.933, 10.018], [8.421, 8.764, 1.503], [6.072, 7.087, 1.788], [8.806, 5.853, 8.007], [6.79, 0.116, 5.64], [0.041, 0.071, 8.329], [2.521, 5.501, 4.405], [9.379, 8.262, 6.485], [5.992, 4.46, 0.246], [0.619, 1.568, 2.555], [1.689, 2.487, 7.612], [3.72, 3.51, 9.248], [3.868, 2.984, 4.44], [1.509, 1.898, 4.945], [8.538, 5.94, 2.104], [8.205, 8.693, 8.961], [3.928, 1.243, 6.697], [8.813, 2.422, 7.688], [6.19, 9.804, 0.579], [3.62, 5.604, 1.434], [2.247, 9.34, 6.754]], "Si": [[5.303, 3.998, 9.024], [9.712, 4.888, 2.085], [0.892, 5.727, 4.605], [2.525, 3.77, 8.176], [3.602, 0.026, 2.649], [5.324, 3.71, 4.248], [3.503, 10.032, 7.521], [1.013, 0.759, 3.922], [7.53, 0.026, 1.412]]}}, "structure_relaxed_by_dft": {"cubic_cell_side_angstrom": 10.13, "positions_angstrom": {"Al": [[2.889, 2.371, 5.854], [7.752, 7.369, 2.408], [5.215, 8.33, 0.794], [5.366, 5.403, 1.505], [0.183, 1.832, 8.308], [0.422, 5.922, 7.78], [9.359, 8.364, 4.7], [0.708, 8.888, 7.341], [8.245, 7.51, 7.687], [2.073, 0.61, 0.261], [9.532, 9.388, 9.884], [3.733, 5.438, 5.736], [6.487, 1.034, 4.175], [5.076, 7.104, 7.904], [9.768, 1.972, 1.226]], "La": [[6.874, 0.581, 7.913], [5.532, 8.337, 5.171], [7.512, 4.189, 6.899], [2.185, 7.109, 0.39], [2.636, 3.797, 2.403]], "O": [[9.156, 3.52, 1.482], [7.477, 0.828, 2.765], [3.977, 6.953, 6.498], [2.358, 9.936, 3.629], [6.653, 7.364, 7.025], [1.585, 4.976, 8.69], [3.102, 0.199, 9.065], [4.884, 9.161, 7.506], [8.628, 0.798, 0.424], [0.996, 9.321, 0.543], [0.857, 7.504, 8.44], [6.102, 2.822, 8.237], [3.184, 1.206, 1.575], [0.942, 5.371, 1.341], [5.412, 5.273, 7.996], [7.736, 7.927, 4.073], [0.389, 7.184, 4.122], [5.334, 4.152, 2.729], [0.568, 5.434, 6.125], [4.962, 0.241, 3.562], [3.179, 4.047, 6.675], [5.385, 5.026, 5.187], [6.537, 2.723, 4.713], [3.811, 8.78, 1.766], [4.583, 7.441, 9.573], [0.251, 4.584, 3.62], [9.978, 9.959, 4.492], [0.847, 1.93, 10.035], [8.438, 8.731, 1.502], [6.075, 7.073, 1.807], [8.8, 5.855, 7.989], [6.778, 0.121, 5.646], [0.032, 0.076, 8.307], [2.552, 5.529, 4.394], [9.388, 8.221, 6.479], [5.98, 4.439, 0.226], [0.607, 1.491, 2.553], [1.655, 2.494, 7.613], [3.696, 3.535, 9.22], [3.886, 2.962, 4.425], [1.501, 1.923, 4.931], [8.529, 5.908, 2.151], [8.189, 8.692, 8.952], [3.925, 1.241, 6.683], [8.782, 2.43, 7.72], [6.193, 9.791, 0.626], [3.627, 5.594, 1.421], [2.247, 9.344, 6.741]], "Si": [[5.274, 4.005, 9.005], [9.724, 4.877, 2.1], [0.924, 5.751, 4.592], [2.494, 3.778, 8.151], [3.617, 0.033, 2.64], [5.334, 3.7, 4.249], [3.482, 10.049, 7.52], [1.03, 0.746, 3.936], [7.561, 10.122, 1.426]]}}, "run_times": ["a learned potential's quench at 7 K/ps in LAMMPS, 4 melts to a run, 4 runs (401 atoms): 3,512 to 3,620 s each on 4 vCPUs (AMD EPYC).", "a learned potential's quench of 6 small cells in LAMMPS (77 atoms): 250 s on 4 vCPUs (AMD EPYC).", "r²SCAN relaxation, 6 runs (77 to 82 atoms): 21 to 56 s each on 16 vCPUs (AMD EPYC, Intel Xeon).", "r²SCAN single point, 6 runs (77 to 82 atoms): 7 to 12 s each on 16 vCPUs (AMD EPYC, Intel Xeon).", "HSE06 single point, 6 runs (77 to 82 atoms): 16 to 21 s each on 16 vCPUs (AMD EPYC)."]}